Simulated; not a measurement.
{"formula": "NiGaCr4Se8", "space_group": "F-43m", "property": "effective masses", "method": {"name": "r²SCAN without spin–orbit coupling or phonons, as the bare bands' conductivity masses, averaged over each edge's carriers at 300 K", "program": "The DFT code and BoltzTraP2 26.3.1", "known_error": "We have no test on magnets, whose masses depend strongly on the functional."}, "notes": ["The distance to the next band is the least at one k-point, among the states within 0.1 eV of the edge.", "The masses are averaged over magnetic domains.", "Spin–orbit coupling splits a degenerate valence top, and in our tests on nine cubic crystals made the holes' density-of-states mass 1.8 times lighter.", "The moments are held in their order, which a real crystal may have lost at 300 K. Another order, even of nearly the same energy, can halve or double a heavy mass.", "The remaining notes are on the crystal's structure and ground state.", "r²SCAN's large moments can open a gap in a chalcogenide or pnictide of Fe, Co or Ni that is really a metal, as FeSe is, though a real gap may also be over twice as wide.", "r²SCAN can choose the wrong magnetic order, or give one to a crystal that really has none."], "caution": "Some of these results are doubtful; see the notes after them.", "structure": {"cell": {"a": 10.452}, "sites": [["Ni", "4a", 0, 0, 0], ["Ga", "4c", 0.25, 0.25, 0.25], ["Cr", "16e", 0.6301, 0.6301, 0.6301], ["Se", "16e", 0.3843, 0.3843, 0.3843], ["Se", "16e", 0.8699, 0.8699, 0.8699]], "relaxed_in": "r²SCAN", "starting_structure": "a guess, made by putting other elements into another crystal's structure, and relaxing or resizing it with learned potentials"}, "values": {"electron_mass_mₑ": 0.73, "electron_density_of_states_mass_mₑ": 0.93, "effective_density_of_conduction_states_at_300_K_per_cm3": 2.2e+19, "distance_to_the_next_conduction_band_of_its_spin_eV": 0.24, "hole_mass_mₑ": 1.5, "hole_density_of_states_mass_mₑ": 2.4, "effective_density_of_valence_states_at_300_K_per_cm3": 9.1e+19, "distance_to_the_next_valence_band_of_its_spin_eV": 0.0}, "ground_state": {"method": "r²SCAN", "program": "dft", "energy_above_hull_meV_per_atom": 1, "magnetic_order": "antiferromagnetic"}, "notes_on_the_results": {"notes": ["Two bands of one spin meet at the valence top.", "HSE06 puts a band edge in another valley, so the masses may differ from these.", "The gap of these bands, 0.35 eV, is well under HSE06's, 0.84, but HSE06 can overstate the gaps of such compounds, so either may be the nearer.", "The real crystal may be a metal, without these band edges.", "The magnetic cell is twice as large as the crystal's primitive cell. That folds the bands, so the next band can be the same one, brought from another wavevector.", "The remaining notes are on the crystal's structure and ground state.", "In its magnetic order, a distortion strains the crystal by up to 1.8% and shifts atoms by up to 0.07 Å, which is averaged out in the structure that is given."]}, "run_times": {"this_property": ["r²SCAN single point with band energies, 6 runs (28 atoms, 64 k-points, spin-polarised): from 48 s (bands at 18 k-points) to 7.2 min (bands at 320 k-points) on 16 vCPUs (AMD EPYC), summing to 21 min.", "BoltzTraP2, band interpolation and Boltzmann transport (28 atoms, 16 bands, 262 irreducible k-points): 7 s on 4 vCPUs (Intel Xeon).", "Together these used 5.6 vCPU-hours."]}}